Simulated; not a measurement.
{"material": "P2₁3 RhSi(100) on I4₁/amd ZrSiO₄(110)", "family": "metals on semiconductors and insulators", "design": {"substrate": "ZrSiO4", "film": "RhSi", "fit": 1}, "method": "One abrupt interface between two stoichiometric slabs in vacuum, at 0 K, with the film strained to the substrate. Indices are on the axes of each space group's standard setting. Each crystal was relaxed beforehand in r²SCAN+rVV10 in VASP. The learned potential PET-MAD ranked its faces and endings, and with D3 chose the arrangement, and but for magnetic metals and some other magnets set the film's thinning and inner displacements and each slab's far face, which DFT holds as they are. r²SCAN+rVV10 in our DFT code (PAW, 480 eV, dipole correction) relaxed up to 6 Å on each side of the interface, and the same atoms of each slab alone, for up to three pairs of endings. The values are those of the pair with the highest work of separation less the cost of its two cuts, which is the potential's less what the bare slabs gain in DFT. Band edges are those of the unstrained bulk crystals in HSE06, plus any spin–orbit shift from r²SCAN in VASP, lined up by the atoms' potentials in each slab's middle, and followed to the interface along any field there.", "check_against_measurements": {"summary": "The barriers were compared with published measurements on 249 pairs, whatever face was measured and with a pair's two barriers related by its measured gap, and were 0.45 eV off for electrons and 0.53 for holes (root mean square), with the largest misses on wide gaps. Their differences between two substrates under one metal beat predicting none, though for electrons only narrowly without the gaps of over 5 eV, but those between two metals on one substrate didn't: they were 0.44 eV off against 0.38, though 70% of those measured at 0.2 eV or more had the right sign. The works were compared with those of 62 pairs, mostly from liquid drops on ceramics or glass and then raised by 28% (the median by which the solid metals' calculated surface energies exceed their liquids' measured surface tensions), and were 0.76 J/m² too high on average, most of all on nitrides, SiC and diamond, and their differences were worse than predicting none (1.04 against 0.54 J/m²). The dipole is unchecked. Where two metals' barriers were calculated to differ by 0.65 eV or more, the measured difference was typically a third of that, so a ranking of metals is the calculation's, and may not hold in real contacts. The 25 electron barriers that were calculated at 0.6 eV or less, with 1.5 eV or more for holes, were 0.5 eV too low on average. About a fifth of the library was added after this comparison: most of its magnets, ordered alloys and semimetals, every crystal of over 24 atoms, and those with Pr, Nd or a noble gas. Eleven electron barriers with those metals, seven of them Cr's, were then 0.77 eV off, or 0.43 without Cr on BN, which was 2.2 eV too low. Three more were stopped unfinished.", "properties": {"electron barrier": {"bar": "missed, with an error in a change of substrate of 0.63 eV, against a bar of 0.40 and 1.31 for predicting no change", "least_change_taken_as_resolved": "0.65 eV"}, "hole barrier": {"bar": "missed, with an error in a change of substrate of 0.80 eV, against a bar of 0.40 and 1.71 for predicting no change", "least_change_taken_as_resolved": "0.8 eV"}}, "failed": {"a barrier's change between two metals on one substrate": "an error of 0.44 eV, against a bar of 0.40 and 0.38 for predicting no change", "work of separation": "an error in a change of 1.04 J/m², against a bar of 0.45 and 0.54 for predicting no change"}}, "known_limit": "Against measurements of liquid metals on crystals with a gap, this method's works of separation did worse than predicting no change. They are those of ideal, clean faces, and can be many times the measured ones, above all on diamond, SiC and nitrides.", "warnings": ["Nothing tests how far the two crystals would react in time, or whether this interface could be grown. Other faces, endings or oxygen contents can give very different values."], "substrate": {"formula": "ZrSiO4", "space_group": "I4_1/amd", "lattice_lengths_A": [6.605, 6.605, 5.99], "face": "(110)", "cells_in_the_ending": 1, "outer_planes_before_relaxing": "O₂, ZrSi at 0.9 Å, O₂ at 1.7 Å, O₂ at 2.3 Å", "on_the_relaxed_bare_face": "each element's outermost atom lies at a depth of 0.0 Å for O, 0.8 Å for Si and 1.0 Å for Zr", "hse06_gap_eV": 6.49, "r2scan_rvv10_gap_without_spin_orbit_coupling_eV": 5.27, "spin_orbit_coupling_included": true, "bare_ionisation_energy_eV": 9.27, "bare_electron_affinity_eV": 2.78}, "film": {"formula": "RhSi", "space_group": "P2_13", "lattice_lengths_A": [4.678, 4.678, 4.678], "face": "(100)", "cells_in_the_ending": 1, "outer_planes_before_relaxing": "RhSi, RhSi at 0.9 Å, RhSi at 2.3 Å", "on_the_relaxed_bare_face": "each element's outermost atom lies at a depth of 0.0 Å for Rh and 0.1 Å for Si", "note": "The lattice lengths are the unstrained crystal's, and the bare levels the strained film's.", "bare_work_function_eV": 4.65}, "fit": "4 cells of RhSi(100) on 3 of ZrSiO₄(110), with [001] along [1-10], in 83.9 Å² and 224 atoms; the film is strained by −0.1% and −4.0% in the plane and +3.2% along its normal", "values": {"electron_barrier_eV": 1.6, "hole_barrier_eV": 4.89, "work_of_separation_J_per_m2": 0.68, "shortest_distance_across_A": 1.75, "interface_dipole_eV": 0.27}, "standard_errors": {}, "definitions": {"electron_barrier_eV": "The substrate's conduction edge less the Fermi level.", "hole_barrier_eV": "The Fermi level less the substrate's valence edge.", "work_of_separation_J_per_m2": "The energy to part the interface into two relaxed slabs, with the film still strained.", "shortest_distance_across_A": "The shortest distance between an atom of the substrate and one of the film.", "interface_dipole_eV": "How far joining raises the film's levels against the substrate's, from where a common vacuum level puts them."}, "search": ["the learned potential PET-MAD, with D3's dispersion, relaxed 32 placings, and has a work of separation of 0.96 J/m² for this one", "ZrSiO₄ ends, before relaxing and in one cell of its face, in O₂, ZrSi at 0.9 Å, O₂ at 1.7 Å, O₂ at 2.3 Å", "RhSi ends, before relaxing and in one cell of its face, in RhSi, RhSi at 0.9 Å, RhSi at 2.3 Å", "RhSi is chiral, and the search may have laid it in either hand"], "other_endings": [], "bonding": "shortest distance across 1.75 Å (Si–O, the film's atom first); contacts within 1.17 times their covalent radii and 0.7 Å of both atoms' shortest: Si–O 2.4 per nm² at 1.75–1.83 Å, Rh–O 4.8 per nm² at 2.24–2.42 Å, Rh–Zr 2.4 per nm² at 2.72–2.79 Å, Rh–Si 1.2 per nm² at 2.95 Å, Si–Zr 1.2 per nm² at 3.31 Å", "structure": {"cell_A": [[-7.864, 5.042, 0.0], [-0.918, -10.084, 0.0], [0.0, 0.0, 44.8]], "symbols": "O O Zr Si O O O O Zr Si O O O O Zr Si O O O O Zr Si O O O O Zr Si O O O O Zr Si O O O O Zr Si O O O O Zr Si O O O O Zr Si O O O O Zr Si O O O O Zr Si O O O O Zr Si O O O O Zr Si O O O O Zr Si O O O O Zr Si O O O O Zr Si O O O O Zr Si O O O O Zr Si O O O O Zr Si O O O O Zr Si O O O O Zr Si O O O O Zr Si O O O O Zr Si O O O O Zr Si O O Rh Si Si Rh Rh Si Si Rh Rh Si Si Rh Rh Si Si Rh Rh Si Si Rh Rh Si Si Rh Rh Si Si Rh Rh Si Si Rh Rh Si Si Rh Rh Si Si Rh Rh Si Si Rh Rh Si Si Rh Rh Si Si Rh Rh Si Si Rh Rh Si Si Rh Rh Si Si Rh Rh Si Si Rh Rh Si Si Rh Rh Si Si Rh Rh Si Si Rh", "substrate_atoms": 144, "positions_from_the_learned_potential_A": [[-6.9, 1.09, 7.22], [-4.18, -1.1, 7.2], [-2.78, -0.0, 8.25], [-4.39, -2.52, 8.01], [-8.06, 2.24, 8.95], [-3.05, -2.23, 8.96], [-1.91, -4.62, 9.65], [-1.33, -0.41, 9.66], [-1.62, -2.52, 10.48], [-5.55, 0.0, 10.51], [-3.37, -3.68, 11.37], [-7.72, 3.68, 11.36], [-2.63, -1.37, 11.96], [-0.6, -3.68, 11.96], [-4.39, -2.52, 12.83], [-2.77, -0.0, 12.83], [-4.08, -0.44, 13.69], [-7.02, 0.44, 13.69], [-0.31, -2.08, 14.3], [-2.92, -2.96, 14.3], [-5.55, -0.0, 15.16], [-1.62, -2.52, 15.16], [-1.76, -1.15, 16.02], [-1.47, -3.89, 16.02], [-6.56, 1.15, 16.64], [-4.54, -1.15, 16.64], [-0.46, -5.04, 17.5], [-4.39, -2.52, 17.5], [-8.01, 2.08, 18.36], [-3.09, -2.08, 18.36], [-1.93, -4.6, 18.97], [-1.3, -0.44, 18.97], [-1.62, -2.52, 19.83], [-5.55, -0.0, 19.83], [-3.36, -3.68, 20.71], [-7.73, 3.67, 20.71], [-2.58, -1.36, 21.38], [-0.62, -3.66, 21.39], [-4.36, -2.51, 22.12], [-2.72, 0.0, 22.25], [-4.05, -0.42, 23.09], [-7.06, 0.47, 23.12], [-0.35, -2.05, 23.95], [-2.96, -2.97, 23.68], [-3.3, -5.05, 24.41], [-1.69, -2.65, 24.67], [-2.16, -1.5, 25.76], [-1.67, -4.14, 25.38], [-2.27, -8.99, 7.22], [-6.5, 3.94, 7.2], [-6.01, -5.04, 8.25], [-6.71, 2.52, 8.01], [-3.43, -7.85, 8.95], [-5.36, 2.82, 8.96], [-4.23, 0.42, 9.65], [-4.56, -5.46, 9.66], [-4.85, -7.56, 10.48], [-0.0, 0.0, 10.51], [-5.68, 1.36, 11.37], [-3.09, -6.41, 11.36], [-5.87, -6.41, 11.96], [-2.91, 1.36, 11.96], [-6.71, 2.52, 12.83], [-6.01, -5.04, 12.83], [-7.31, -5.48, 13.69], [-1.47, 0.44, 13.69], [-3.55, -7.12, 14.3], [-5.24, 2.08, 14.3], [-7.86, 5.04, 15.16], [-3.93, 2.52, 15.16], [-5.0, -6.2, 16.02], [-3.79, 1.15, 16.02], [-1.93, -8.93, 16.64], [-6.85, 3.89, 16.64], [-2.77, -0.0, 17.5], [-6.71, 2.52, 17.5], [-3.38, -8.0, 18.36], [-5.4, 2.96, 18.36], [-4.24, 0.44, 18.97], [-4.54, -5.48, 18.97], [-3.93, 2.52, 19.83], [-7.86, 5.04, 19.83], [-5.7, 1.35, 20.75], [-3.1, -6.4, 20.73], [-5.87, -6.44, 21.32], [-2.89, 1.36, 21.38], [-6.75, 2.52, 22.17], [-6.03, -5.05, 22.14], [-7.35, -5.53, 22.97], [-1.46, 0.44, 23.19], [-3.56, -7.13, 23.73], [-5.32, 2.12, 23.69], [-5.53, 0.01, 24.45], [-3.99, 2.52, 24.55], [-5.06, -6.1, 25.32], [-3.88, 1.13, 25.35], [-4.59, -3.95, 7.22], [-1.87, -6.15, 7.2], [-0.46, -5.04, 8.25], [-2.08, -7.56, 8.01], [-5.74, -2.81, 8.95], [-0.73, -7.27, 8.96], [-7.46, -4.62, 9.65], [-6.88, -0.41, 9.66], [-7.17, -2.52, 10.48], [-3.23, -5.04, 10.51], [-1.05, -8.72, 11.37], [-5.41, -1.36, 11.36], [-8.18, -1.37, 11.96], [-6.15, -3.68, 11.96], [-2.08, -7.56, 12.83], [-8.32, -0.0, 12.83], [-1.76, -5.48, 13.69], [-4.7, -4.6, 13.69], [-5.86, -2.08, 14.3], [-8.47, -2.96, 14.3], [-3.23, -5.04, 15.16], [-7.16, -2.52, 15.16], [-7.31, -1.15, 16.02], [-7.02, -3.89, 16.02], [-4.24, -3.89, 16.64], [-2.22, -6.2, 16.64], [-6.01, -5.04, 17.5], [-2.08, -7.56, 17.5], [-5.7, -2.96, 18.36], [-0.77, -7.12, 18.36], [-7.48, -4.6, 18.97], [-6.85, -0.44, 18.97], [-7.16, -2.52, 19.83], [-3.23, -5.04, 19.83], [-1.06, -8.74, 20.74], [-5.39, -1.36, 20.71], [-8.16, -1.37, 21.36], [-6.16, -3.69, 21.3], [-2.08, -7.57, 22.17], [-0.47, -5.05, 22.21], [-1.8, -5.5, 23.03], [-4.74, -4.6, 23.01], [-5.82, -2.04, 23.53], [-8.52, -2.86, 23.74], [-8.63, -4.95, 24.53], [-7.07, -2.55, 24.45], [-7.05, -1.19, 25.35], [-6.88, -4.01, 25.08], [-6.87, -4.54, 37.6], [-4.96, -3.12, 37.59], [-4.92, -5.75, 36.98], [-6.94, -1.82, 36.75], [-6.88, -6.15, 35.29], [-6.43, -3.79, 35.32], [-0.99, -9.94, 34.45], [-4.45, -5.03, 34.37], [-6.9, -4.51, 32.95], [-4.92, -3.08, 32.91], [-4.92, -5.75, 32.07], [-6.89, -1.86, 32.0], [-6.83, -6.14, 30.59], [-6.4, -3.8, 30.48], [-0.94, -9.98, 29.65], [-4.42, -4.96, 29.55], [-6.86, -4.58, 28.16], [-4.95, -3.14, 27.87], [-4.92, -5.86, 27.1], [-7.04, -1.78, 27.41], [-2.94, -7.06, 37.6], [-1.03, -5.64, 37.59], [-0.99, -8.27, 36.98], [-3.0, -4.34, 36.75], [-2.95, -8.67, 35.29], [-2.5, -6.31, 35.32], [-4.92, -7.42, 34.45], [-8.39, -2.51, 34.37], [-2.97, -7.03, 32.95], [-0.98, -5.6, 32.91], [-0.99, -8.28, 32.07], [-2.97, -4.39, 32.0], [-2.96, -8.64, 30.58], [-2.54, -6.3, 30.5], [-4.96, -7.4, 29.63], [-8.4, -2.57, 29.66], [-3.02, -7.04, 28.17], [-1.07, -5.58, 28.17], [-1.09, -8.31, 27.4], [-2.97, -4.37, 27.17], [-4.45, -0.76, 37.6], [-2.54, 0.66, 37.59], [-2.5, -1.97, 36.98], [-4.51, 1.96, 36.75], [-4.46, -2.37, 35.29], [-4.0, -0.01, 35.32], [-6.43, -1.12, 34.45], [-2.03, -1.25, 34.37], [-4.48, -0.73, 32.95], [-2.49, 0.7, 32.91], [-2.48, -1.97, 32.07], [-4.46, 1.94, 32.01], [-4.41, -2.37, 30.63], [-4.01, -0.01, 30.54], [-6.43, -1.17, 29.7], [-2.01, -1.19, 29.61], [-4.48, -0.82, 28.26], [-2.51, 0.7, 28.13], [-2.63, -2.03, 27.37], [-4.57, 1.79, 27.33], [-0.52, -3.28, 37.6], [-6.47, 3.18, 37.59], [-6.43, 0.55, 36.98], [-0.58, -0.56, 36.75], [-0.52, -4.89, 35.29], [-7.94, 2.51, 35.32], [-2.5, -3.64, 34.45], [-5.96, 1.27, 34.37], [-0.54, -3.25, 32.95], [-6.42, 3.22, 32.91], [-6.42, 0.54, 32.07], [-0.53, -0.59, 31.99], [-0.53, -4.9, 30.6], [-7.91, 2.53, 30.54], [-2.49, -3.61, 29.73], [-5.97, 1.27, 29.69], [-0.58, -3.21, 28.27], [-6.42, 3.22, 27.82], [-6.56, 0.52, 27.54], [-0.54, -0.52, 27.15]], "relaxed_positions_A": [[-6.9, 1.09, 7.22], [-4.18, -1.1, 7.2], [-2.78, -0.0, 8.25], [-4.39, -2.52, 8.01], [-8.06, 2.24, 8.95], [-3.05, -2.23, 8.96], [-1.91, -4.62, 9.65], [-1.33, -0.41, 9.66], [-1.62, -2.52, 10.48], [-5.55, 0.0, 10.51], [-3.37, -3.68, 11.37], [-7.72, 3.68, 11.36], [-2.63, -1.37, 11.96], [-0.6, -3.68, 11.96], [-4.39, -2.52, 12.83], [-2.77, 0.0, 12.83], [-4.08, -0.44, 13.69], [-7.02, 0.44, 13.69], [-0.31, -2.08, 14.3], [-2.92, -2.96, 14.3], [-5.55, 0.0, 15.16], [-1.62, -2.52, 15.16], [-1.76, -1.15, 16.02], [-1.47, -3.89, 16.02], [-6.56, 1.15, 16.64], [-4.54, -1.15, 16.64], [-0.46, -5.04, 17.5], [-4.39, -2.52, 17.5], [-8.01, 2.08, 18.36], [-3.09, -2.08, 18.36], [-1.93, -4.6, 18.97], [-1.3, -0.44, 18.97], [-1.62, -2.52, 19.83], [-5.55, 0.0, 19.83], [-3.37, -3.67, 20.68], [-7.72, 3.66, 20.68], [-2.58, -1.36, 21.34], [-0.63, -3.66, 21.35], [-4.37, -2.52, 22.14], [-2.73, 0.0, 22.22], [-4.07, -0.44, 23.03], [-7.06, 0.48, 23.06], [-0.35, -2.04, 23.89], [-2.95, -2.97, 23.64], [-3.29, -5.06, 24.43], [-1.67, -2.66, 24.63], [-2.16, -1.54, 25.73], [-1.6, -4.16, 25.27], [-2.27, -8.99, 7.22], [-6.5, 3.94, 7.2], [-6.01, -5.04, 8.25], [-6.71, 2.52, 8.01], [-3.43, -7.85, 8.95], [-5.36, 2.82, 8.96], [-4.23, 0.42, 9.65], [-4.56, -5.46, 9.66], [-4.85, -7.56, 10.48], [-0.0, 0.0, 10.51], [-5.68, 1.36, 11.37], [-3.09, -6.41, 11.36], [-5.87, -6.41, 11.96], [-2.91, 1.36, 11.96], [-6.71, 2.52, 12.83], [-6.01, -5.04, 12.83], [-7.31, -5.48, 13.69], [-1.47, 0.44, 13.69], [-3.55, -7.12, 14.3], [-5.24, 2.08, 14.3], [-7.86, 5.04, 15.16], [-3.93, 2.52, 15.16], [-5.0, -6.2, 16.02], [-3.79, 1.15, 16.02], [-1.93, -8.93, 16.64], [-6.85, 3.89, 16.64], [-2.77, 0.0, 17.5], [-6.71, 2.52, 17.5], [-3.38, -8.0, 18.36], [-5.4, 2.96, 18.36], [-4.24, 0.44, 18.97], [-4.54, -5.48, 18.97], [-3.93, 2.52, 19.83], [-7.86, 5.04, 19.83], [-5.71, 1.36, 20.71], [-3.09, -6.42, 20.69], [-5.86, -6.43, 21.3], [-2.9, 1.36, 21.34], [-6.76, 2.52, 22.18], [-6.03, -5.05, 22.14], [-7.35, -5.53, 22.95], [-1.47, 0.45, 23.13], [-3.57, -7.13, 23.7], [-5.33, 2.13, 23.67], [-5.54, 0.01, 24.44], [-3.99, 2.52, 24.54], [-5.04, -6.13, 25.34], [-3.9, 1.09, 25.3], [-4.59, -3.95, 7.22], [-1.87, -6.15, 7.2], [-0.46, -5.04, 8.25], [-2.08, -7.56, 8.01], [-5.74, -2.81, 8.95], [-0.73, -7.27, 8.96], [-7.46, -4.62, 9.65], [-6.88, -0.41, 9.66], [-7.17, -2.52, 10.48], [-3.23, -5.04, 10.51], [-1.05, -8.72, 11.37], [-5.41, -1.36, 11.36], [-8.18, -1.37, 11.96], [-6.15, -3.68, 11.96], [-2.08, -7.56, 12.83], [-8.32, 0.0, 12.83], [-1.76, -5.48, 13.69], [-4.7, -4.6, 13.69], [-5.86, -2.08, 14.3], [-8.47, -2.96, 14.3], [-3.23, -5.04, 15.16], [-7.16, -2.52, 15.16], [-7.31, -1.15, 16.02], [-7.02, -3.89, 16.02], [-4.24, -3.89, 16.64], [-2.22, -6.2, 16.64], [-6.01, -5.04, 17.5], [-2.08, -7.56, 17.5], [-5.7, -2.96, 18.36], [-0.77, -7.12, 18.36], [-7.48, -4.6, 18.97], [-6.85, -0.44, 18.97], [-7.16, -2.52, 19.83], [-3.23, -5.04, 19.83], [-1.07, -8.73, 20.71], [-5.38, -1.37, 20.67], [-8.15, -1.36, 21.32], [-6.17, -3.69, 21.28], [-2.09, -7.57, 22.19], [-0.48, -5.05, 22.18], [-1.82, -5.51, 22.97], [-4.74, -4.59, 23.0], [-5.83, -2.05, 23.53], [-8.55, -2.85, 23.71], [-8.64, -4.96, 24.53], [-7.1, -2.52, 24.44], [-7.11, -1.13, 25.27], [-6.93, -3.99, 25.06], [-6.78, -4.53, 37.64], [-4.87, -3.11, 37.63], [-4.83, -5.74, 37.02], [-6.84, -1.81, 36.79], [-6.79, -6.14, 35.33], [-6.34, -3.78, 35.36], [-0.9, -9.93, 34.49], [-4.36, -5.02, 34.42], [-6.81, -4.5, 33.0], [-4.83, -3.07, 32.95], [-4.83, -5.74, 32.09], [-6.79, -1.84, 32.05], [-6.75, -6.14, 30.62], [-6.3, -3.8, 30.51], [-0.87, -9.96, 29.72], [-4.35, -4.96, 29.55], [-6.81, -4.59, 28.19], [-4.89, -3.16, 27.74], [-4.87, -5.89, 27.14], [-6.94, -1.8, 27.41], [-2.85, -7.05, 37.64], [-0.94, -5.63, 37.63], [-0.9, -8.26, 37.02], [-2.91, -4.33, 36.79], [-2.86, -8.66, 35.33], [-2.41, -6.3, 35.36], [-4.83, -7.41, 34.49], [-8.29, -2.5, 34.42], [-2.88, -7.02, 33.0], [-0.89, -5.59, 32.95], [-0.89, -8.27, 32.1], [-2.88, -4.37, 32.05], [-2.86, -8.64, 30.62], [-2.44, -6.29, 30.52], [-4.87, -7.39, 29.65], [-8.3, -2.54, 29.69], [-2.94, -7.05, 28.21], [-0.99, -5.58, 28.14], [-0.98, -8.31, 27.46], [-2.92, -4.42, 27.12], [-4.36, -0.75, 37.64], [-2.45, 0.67, 37.63], [-2.41, -1.96, 37.02], [-4.42, 1.97, 36.79], [-4.36, -2.36, 35.33], [-3.91, 0.0, 35.36], [-6.34, -1.11, 34.49], [-1.94, -1.24, 34.42], [-4.38, -0.72, 33.0], [-2.4, 0.71, 32.95], [-2.39, -1.96, 32.11], [-4.37, 1.95, 32.05], [-4.32, -2.37, 30.66], [-3.92, -0.0, 30.55], [-6.35, -1.15, 29.72], [-1.93, -1.18, 29.62], [-4.41, -0.85, 28.28], [-2.45, 0.7, 28.12], [-2.54, -2.06, 27.36], [-4.5, 1.8, 27.36], [-0.42, -3.27, 37.64], [-6.38, 3.19, 37.63], [-6.34, 0.57, 37.02], [-0.49, -0.55, 36.79], [-0.43, -4.88, 35.33], [-7.84, 2.52, 35.36], [-2.41, -3.63, 34.49], [-5.87, 1.28, 34.42], [-0.45, -3.24, 33.0], [-6.33, 3.23, 32.95], [-6.33, 0.56, 32.1], [-0.45, -0.58, 32.05], [-0.43, -4.9, 30.63], [-7.84, 2.53, 30.56], [-2.41, -3.62, 29.76], [-5.89, 1.29, 29.7], [-0.55, -3.21, 28.28], [-6.39, 3.22, 27.87], [-6.49, 0.51, 27.57], [-0.47, -0.5, 27.12]], "largest_force_eV_per_A": 0.041}, "run_times": ["structure search with the learned potential PET-MAD and D3 (224 atoms): 647 s on 16 vCPUs (AMD EPYC).", "r²SCAN+rVV10 potentials and edges of a bulk crystal in our DFT code (12 atoms): 5 s on 16 vCPUs (AMD EPYC).", "HSE06 band edges of a bulk crystal in our DFT code (12 atoms): 9 s on 16 vCPUs (AMD EPYC).", "r²SCAN+rVV10 relaxation of a slab in our DFT code, 3 runs (80 to 224 atoms): 97 to 664 s each on 16 vCPUs (AMD EPYC).", "r²SCAN+rVV10 single point of a slab in our DFT code (224 atoms): 209 s on 60 vCPUs (AMD EPYC).", "r²SCAN+rVV10 single point of a slab in our DFT code, 2 runs (80 to 144 atoms): 57 to 117 s each on 16 vCPUs (AMD EPYC)."]}